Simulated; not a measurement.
{"material": "C2/c Y₂GeO₅(20-1) on Fd-3m Si(110)", "family": "junctions of semiconductors and insulators", "design": {"substrate": "Si", "film": "Y2GeO5", "fit": 1}, "method": "One abrupt interface between two stoichiometric slabs in vacuum, at 0 K, with the film strained to the substrate. Indices are on the axes of each space group's standard setting. Each crystal was relaxed beforehand in r²SCAN+rVV10 in VASP. The learned potential PET-MAD ranked its faces and endings, and with D3 chose the arrangement, and but for magnetic metals and some other magnets set the film's thinning and inner displacements and each slab's far face, which DFT holds as they are. r²SCAN+rVV10 in our DFT code (PAW, 480 eV, dipole correction) relaxed up to 6 Å on each side of the interface, and the same atoms of each slab alone, for up to three pairs of endings. The values are those of the pair with the highest work of separation less the cost of its two cuts, which is the potential's less what the bare slabs gain in DFT. Band edges are those of the unstrained bulk crystals in HSE06, plus any spin–orbit shift from r²SCAN in VASP, lined up by the atoms' potentials in each slab's middle, and followed to the interface along any field there.", "check_against_measurements": {"summary": "The valence offsets were compared with published measurements on 103 pairs, whatever face was measured, and the conduction offsets on 40, many of them derived from measured gaps. They were 0.91 and 0.93 eV off (root mean square). Half of the valence offsets were within 0.38 eV, but 19 missed by over 1 eV, and the worst by 3.9 eV. Sorted afterwards, those with a face that is said to be made neutral by a partly filled plane, or with a warning of a field, did no better than predicting no change, and those with a gap of over 6 eV were about 1.2 eV off. The work and the dipole are unchecked. About a fifth of the library was added after this comparison: most of its magnets, ordered alloys and semimetals, every crystal of over 24 atoms, and those with Pr, Nd or a noble gas.", "properties": {"valence offset": {"bar": "missed, with a mean error in a change of 0.92 eV, against a bar of 0.35 and 1.76 for predicting no change", "least_change_taken_as_resolved": "0.95 eV"}, "conduction offset": {"bar": "missed, with a mean error in a change of 0.70 eV, against a bar of 0.35 and 1.42 for predicting no change", "least_change_taken_as_resolved": "0.95 eV"}}}, "known_limit": "Our DFT code often warns that a k-mesh, which is shifted off Γ, lacks the crystal's symmetry. For 107 bulk crystals with that warning, the HSE06 gaps were within 0.1 eV of VASP's. Its effect on the slabs is untested.", "warnings": ["Only those faces of Y₂GeO₅ that have small cells were tried, so it may have one of lower energy.", "Nothing tests how far the two crystals would react in time, or whether this interface could be grown. Other faces, endings or oxygen contents can give very different values."], "caution": "Some of these results are doubtful; see the notes after them.", "substrate": {"formula": "Si", "space_group": "Fd-3m", "lattice_lengths_A": [5.431, 5.431, 5.431], "face": "(110)", "cells_in_the_ending": 1, "outer_planes_before_relaxing": "Si₂, Si₂ at 1.9 Å", "hse06_gap_eV": 1.12, "r2scan_rvv10_gap_without_spin_orbit_coupling_eV": 0.72, "spin_orbit_coupling_included": false, "bare_ionisation_energy_eV": 5.53, "bare_electron_affinity_eV": 4.41}, "film": {"formula": "Y2GeO5", "space_group": "C2/c", "lattice_lengths_A": [14.874, 6.804, 10.409], "face": "(20-1)", "cells_in_the_ending": 1, "outer_planes_before_relaxing": "O, YO at 1.2 Å, YGeO at 1.5 Å, O₂ at 1.8 Å", "on_the_relaxed_bare_face": "each element's outermost atom lies at a depth of 0.0 Å for O, 1.0 Å for Y and 1.1 Å for Ge", "note": "The lattice lengths are the unstrained crystal's, and the bare levels the strained film's.", "hse06_gap_eV": 5.86, "r2scan_rvv10_gap_without_spin_orbit_coupling_eV": 4.73, "spin_orbit_coupling_included": true, "bare_ionisation_energy_eV": 7.51, "bare_electron_affinity_eV": 1.65}, "fit": "2 cells of Y₂GeO₅(20-1) on 6 of Si(110), with [010] along [1-1-2], in 125.1 Å² and 316 atoms; the film is strained by +4.0% and −2.2% in the plane and −0.3% along its normal", "values": {"valence_offset_eV": -3.93, "conduction_offset_eV": 0.81, "work_of_separation_J_per_m2": 1.5, "shortest_distance_across_A": 1.68, "interface_dipole_eV": -1.95, "alignment": "straddling (type I), with the lower conduction edge in Si and the higher valence edge in Si"}, "standard_errors": {}, "definitions": {"valence_offset_eV": "The film's valence edge less the substrate's.", "conduction_offset_eV": "The film's conduction edge less the substrate's.", "work_of_separation_J_per_m2": "The energy to part the interface into two relaxed slabs, with the film still strained.", "shortest_distance_across_A": "The shortest distance between an atom of the substrate and one of the film.", "interface_dipole_eV": "How far joining raises the film's levels against the substrate's, from where a common vacuum level puts them."}, "search": ["the learned potential PET-MAD, with D3's dispersion, relaxed 32 placings, and has a work of separation of 1.60 J/m² for this one", "Si ends, before relaxing and in one cell of its face, in Si₂, Si₂ at 1.9 Å", "Y₂GeO₅ ends, before relaxing and in one cell of its face, in O, YO at 1.2 Å, YGeO at 1.5 Å, O₂ at 1.8 Å", "the far face of Si, away from the interface, is capped with hydrogen, which the count of atoms includes"], "other_endings": [], "bonding": "shortest distance across 1.68 Å (O–Si, the film's atom first); contacts within 1.17 times their covalent radii and 0.7 Å of both atoms' shortest: O–Si 3.2 per nm² at 1.68–1.73 Å, Y–Si 5.6 per nm² at 2.73–3.43 Å", "structure": {"cell_A": [[3.84, 5.431, 0.0], [-15.361, 10.862, 0.0], [0.0, 0.0, 56.0]], "symbols": "Si Si Si Si Si Si Si Si Si Si Si Si Si Si Si Si Si Si Si Si Si Si Si Si H H Si Si Si Si Si Si Si Si Si Si Si Si Si Si Si Si Si Si Si Si Si Si Si Si H H Si Si Si Si Si Si Si Si Si Si Si Si Si Si Si Si Si Si Si Si Si Si Si Si H H Si Si Si Si Si Si Si Si Si Si Si Si Si Si Si Si Si Si Si Si Si Si Si Si H H Si Si Si Si Si Si Si Si Si Si Si Si Si Si Si Si Si Si Si Si Si Si Si Si H H Si Si Si Si Si Si Si Si Si Si Si Si Si Si Si Si Si Si Si Si Si Si Si Si H H O O Y O Y Ge O O O O Ge Y O Y O O O O Y O Y Ge O O O O Ge Y O Y O O O O Y O Y Ge O O O O Ge Y O Y O O O O Y O Y Ge O O O O Ge Y O Y O O O O Y O Y Ge O O O O Ge Y O Y O O O O Y O Y Ge O O O O Ge Y O Y O O O O Y O Y Ge O O O O Ge Y O Y O O O O Y O Y Ge O O O O Ge Y O Y O O O O Y O Y Ge O O O O Ge Y O Y O O O O Y O Y Ge O O O O Ge Y O Y O O", "substrate_atoms": 156, "positions_from_the_learned_potential_A": [[-11.51, 12.22, 8.49], [-9.59, 10.88, 8.49], [-13.43, 9.51, 10.39], [-11.52, 13.59, 10.39], [-11.52, 12.22, 12.31], [-9.6, 10.87, 12.31], [-13.44, 9.5, 14.22], [-11.52, 13.58, 14.22], [-11.52, 12.22, 16.14], [-9.6, 10.86, 16.14], [-13.44, 9.5, 18.06], [-11.52, 13.58, 18.06], [-11.52, 12.22, 19.98], [-9.6, 10.86, 19.98], [-13.44, 9.5, 21.9], [-11.52, 13.58, 21.9], [-11.52, 12.22, 23.82], [-9.6, 10.86, 23.82], [-9.6, 14.92, 25.73], [-11.54, 13.58, 25.73], [-11.5, 12.15, 27.6], [-9.58, 10.8, 27.6], [-9.5, 14.6, 29.26], [-11.54, 13.63, 29.35], [-11.51, 13.09, 7.28], [-9.59, 10.01, 7.28], [-7.67, 6.79, 8.49], [-5.75, 5.45, 8.49], [-5.75, 9.51, 10.39], [-7.67, 8.15, 10.39], [-7.68, 6.79, 12.31], [-5.76, 5.44, 12.31], [-5.76, 9.5, 14.22], [-7.68, 8.15, 14.22], [-7.68, 6.79, 16.14], [-5.76, 5.43, 16.14], [-5.76, 9.5, 18.06], [-7.68, 8.15, 18.06], [-7.68, 6.79, 19.98], [-5.76, 5.43, 19.98], [-5.76, 9.5, 21.9], [-7.68, 8.15, 21.9], [-7.68, 6.79, 23.82], [-5.76, 5.43, 23.82], [-5.77, 9.48, 25.71], [-7.7, 8.12, 25.78], [-7.75, 6.79, 27.75], [-5.78, 5.52, 27.6], [-5.85, 9.49, 29.54], [-7.73, 8.08, 29.79], [-7.67, 7.65, 7.28], [-5.75, 4.58, 7.28], [-7.67, 12.22, 8.49], [-5.75, 10.88, 8.49], [-9.59, 9.51, 10.39], [-11.52, 8.15, 10.39], [-7.68, 12.22, 12.31], [-5.76, 10.87, 12.31], [-9.6, 9.5, 14.22], [-7.68, 13.58, 14.22], [-7.68, 12.22, 16.14], [-5.76, 10.86, 16.14], [-9.6, 9.5, 18.06], [-11.52, 8.15, 18.06], [-7.68, 12.22, 19.98], [-5.76, 10.86, 19.98], [-9.6, 9.5, 21.9], [-11.52, 8.15, 21.9], [-7.68, 12.22, 23.82], [-5.76, 10.86, 23.82], [-9.61, 9.47, 25.7], [-7.69, 13.55, 25.77], [-7.68, 12.19, 27.72], [-5.79, 10.8, 27.62], [-9.7, 9.44, 29.5], [-7.61, 13.34, 29.8], [-7.67, 13.09, 7.28], [-5.75, 10.01, 7.28], [-3.83, 6.79, 8.49], [-1.91, 5.45, 8.49], [-5.75, 4.08, 10.39], [-3.83, 8.15, 10.39], [-3.84, 6.79, 12.31], [-1.92, 5.44, 12.31], [-1.92, 9.5, 14.22], [-3.84, 8.15, 14.22], [-3.84, 6.79, 16.14], [-1.92, 5.43, 16.14], [-5.76, 4.07, 18.06], [-3.84, 8.15, 18.06], [-3.84, 6.79, 19.98], [-1.92, 5.43, 19.98], [-1.92, 9.5, 21.9], [-3.84, 8.15, 21.9], [-3.84, 6.79, 23.82], [-1.92, 5.43, 23.82], [-5.76, 4.1, 25.73], [-3.83, 8.17, 25.72], [-3.82, 6.8, 27.63], [-1.91, 5.45, 27.75], [-5.75, 4.33, 29.59], [-3.82, 8.5, 29.21], [-3.83, 7.65, 7.28], [-1.91, 4.58, 7.28], [0.01, 1.35, 8.49], [-13.43, 10.88, 8.49], [1.93, 4.08, 10.39], [0.01, 2.72, 10.39], [0.0, 1.36, 12.31], [-13.44, 10.87, 12.31], [1.92, 4.07, 14.22], [0.0, 2.72, 14.22], [0.0, 1.36, 16.14], [-13.44, 10.86, 16.14], [1.92, 4.07, 18.06], [0.0, 2.72, 18.06], [-0.0, 1.36, 19.98], [-13.44, 10.86, 19.98], [1.92, 4.07, 21.9], [0.0, 2.72, 21.9], [0.0, 1.36, 23.82], [-13.44, 10.86, 23.82], [1.91, 4.09, 25.81], [-0.0, 2.71, 25.72], [0.01, 1.32, 27.61], [-13.42, 10.85, 27.66], [1.87, 4.05, 29.72], [-0.09, 2.85, 29.31], [0.01, 2.22, 7.28], [-13.43, 10.01, 7.28], [0.01, 6.79, 8.49], [1.93, 5.45, 8.49], [-1.91, 4.08, 10.39], [-3.83, 2.72, 10.39], [0.0, 6.79, 12.31], [1.92, 5.44, 12.31], [-1.92, 4.07, 14.22], [0.0, 8.15, 14.22], [-0.0, 6.79, 16.14], [1.92, 5.43, 16.14], [-1.92, 4.07, 18.06], [-3.84, 2.72, 18.06], [-0.0, 6.79, 19.98], [1.92, 5.43, 19.98], [-1.92, 4.07, 21.9], [-3.84, 2.72, 21.9], [0.0, 6.79, 23.82], [1.92, 5.43, 23.82], [-1.91, 4.1, 25.79], [-3.83, 2.74, 25.73], [-0.0, 6.83, 27.65], [1.9, 5.46, 27.79], [-1.91, 4.26, 29.8], [-3.86, 2.93, 29.43], [0.01, 7.65, 7.28], [1.93, 4.58, 7.28], [-10.2, 8.35, 48.72], [-7.21, 5.51, 48.03], [-5.49, 6.82, 47.67], [-7.36, 8.2, 47.72], [-9.04, 6.83, 47.52], [-10.98, 9.38, 47.6], [-7.13, 11.05, 47.16], [-12.78, 9.32, 47.69], [-5.17, 8.75, 46.58], [-10.69, 8.39, 46.1], [-6.83, 9.42, 46.59], [-8.83, 12.52, 46.55], [-10.58, 11.04, 47.13], [-3.08, 9.47, 46.48], [-10.9, 13.58, 46.08], [-4.58, 11.2, 45.59], [-7.66, 9.2, 45.06], [-9.07, 12.0, 44.51], [-9.81, 9.73, 44.33], [-11.99, 11.67, 44.25], [-10.82, 13.55, 43.87], [-8.62, 6.13, 43.91], [-4.77, 7.61, 43.63], [-9.54, 7.58, 43.52], [-11.8, 9.15, 43.31], [-7.02, 6.35, 43.24], [-12.76, 10.61, 43.06], [-6.77, 8.58, 43.05], [-5.58, 10.44, 42.82], [-7.74, 12.32, 42.72], [-8.51, 10.1, 42.52], [-9.83, 13.07, 41.93], [-3.32, 8.49, 41.44], [-6.6, 8.74, 40.85], [-4.75, 10.21, 40.66], [-7.22, 11.61, 40.56], [-8.6, 9.9, 40.33], [-10.46, 13.04, 40.32], [-10.61, 8.89, 40.15], [-6.37, 5.38, 40.11], [-8.66, 6.83, 39.65], [-10.18, 11.46, 39.6], [-10.33, 7.32, 39.44], [-12.19, 10.46, 39.42], [-9.73, 14.18, 39.19], [-6.45, 7.44, 39.09], [-4.59, 8.9, 38.9], [-7.87, 9.15, 38.32], [-7.12, 12.72, 37.82], [-12.29, 10.26, 37.23], [-9.22, 13.47, 37.04], [-5.61, 7.21, 36.93], [-4.42, 9.07, 36.71], [-8.03, 9.76, 36.7], [-8.01, 5.88, 36.52], [-9.03, 11.19, 36.46], [-11.17, 12.84, 36.02], [-6.47, 10.01, 35.92], [-6.42, 6.14, 35.8], [-6.17, 12.25, 35.82], [-8.82, 8.67, 35.58], [-11.0, 10.54, 35.51], [-7.9, 13.72, 35.23], [-3.49, 8.5, 34.76], [-6.56, 6.76, 34.18], [-9.69, 7.1, 33.54], [-7.9, 8.53, 33.52], [-10.34, 9.85, 33.36], [-7.9, 13.53, 33.06], [-4.06, 8.59, 33.13], [-9.98, 12.59, 32.79], [-5.78, 8.91, 32.86], [-7.86, 10.74, 32.67], [-13.24, 9.7, 32.45], [-9.57, 10.98, 32.27], [-5.75, 6.04, 32.11], [-3.55, 10.09, 32.42], [-5.59, 11.02, 32.0], [-7.73, 7.27, 31.3], [-9.95, 10.66, 30.62], [-0.6, 5.63, 48.72], [-12.97, 13.66, 48.03], [-11.25, 14.97, 47.67], [2.25, 5.48, 47.72], [0.56, 4.12, 47.52], [-1.38, 6.67, 47.6], [-1.37, 2.9, 47.16], [-3.18, 6.6, 47.69], [-14.77, 11.47, 46.58], [-1.09, 5.68, 46.1], [-1.07, 1.27, 46.59], [-3.07, 4.37, 46.55], [-0.98, 8.32, 47.13], [-12.68, 12.18, 46.48], [-5.14, 5.43, 46.08], [1.18, 3.05, 45.59], [1.95, 6.49, 45.06], [-3.31, 3.85, 44.51], [-0.2, 7.02, 44.33], [-2.39, 8.96, 44.25], [-5.06, 5.4, 43.87], [0.99, 3.41, 43.91], [-14.38, 10.32, 43.63], [0.06, 4.86, 43.52], [-2.2, 6.43, 43.31], [-12.78, 14.49, 43.24], [-3.16, 7.89, 43.06], [2.84, 5.86, 43.05], [0.18, 2.29, 42.82], [-1.98, 4.18, 42.72], [-2.74, 1.95, 42.52], [-4.07, 4.92, 41.93], [-12.92, 11.21, 41.44], [-0.84, 0.6, 40.85], [1.01, 2.06, 40.66], [-1.46, 3.47, 40.56], [1.0, 7.18, 40.33], [-4.7, 4.89, 40.32], [-1.01, 6.18, 40.15], [-12.14, 13.53, 40.11], [0.95, 4.11, 39.65], [-4.42, 3.32, 39.6], [-0.73, 4.61, 39.44], [-2.59, 7.75, 39.42], [-3.97, 6.03, 39.19], [3.16, 4.72, 39.09], [-14.19, 11.62, 38.9], [1.73, 6.43, 38.32], [-1.36, 4.58, 37.82], [-2.68, 7.54, 37.23], [-3.46, 5.32, 37.04], [-11.37, 15.36, 36.93], [-14.02, 11.79, 36.71], [-2.27, 1.61, 36.7], [1.6, 3.16, 36.52], [-3.28, 3.04, 36.48], [-5.42, 4.7, 36.0], [-0.7, 1.87, 35.93], [-12.18, 14.27, 35.83], [-0.44, 4.12, 35.8], [0.8, 5.94, 35.57], [-1.41, 7.84, 35.53], [-2.16, 5.56, 35.2], [-13.06, 11.25, 34.76], [-12.35, 14.86, 34.2], [-0.11, 4.41, 33.52], [1.71, 5.75, 33.49], [-0.82, 7.21, 33.44], [-2.13, 5.46, 33.0], [-13.6, 11.27, 33.12], [-4.18, 4.46, 32.7], [0.02, 0.64, 32.82], [-2.09, 2.54, 32.81], [-3.71, 7.06, 32.36], [-3.78, 2.8, 32.35], [-11.48, 14.19, 32.24], [-13.1, 12.72, 32.32], [0.15, 2.79, 32.1], [1.89, 4.45, 31.37], [-0.2, 7.42, 30.83]], "relaxed_positions_A": [[-11.51, 12.22, 8.49], [-9.59, 10.88, 8.49], [-13.43, 9.51, 10.39], [-11.52, 13.59, 10.39], [-11.52, 12.22, 12.31], [-9.6, 10.87, 12.31], [-13.44, 9.5, 14.22], [-11.52, 13.58, 14.22], [-11.52, 12.22, 16.14], [-9.6, 10.86, 16.14], [-13.44, 9.5, 18.06], [-11.52, 13.58, 18.06], [-11.52, 12.22, 19.98], [-9.6, 10.86, 19.98], [-13.44, 9.5, 21.9], [-11.52, 13.58, 21.9], [-11.52, 12.22, 23.82], [-9.6, 10.86, 23.82], [-9.6, 14.91, 25.75], [-11.53, 13.58, 25.74], [-11.47, 12.15, 27.61], [-9.56, 10.79, 27.6], [-9.54, 14.57, 29.18], [-11.55, 13.52, 29.47], [-11.51, 13.09, 7.28], [-9.59, 10.01, 7.28], [-7.67, 6.79, 8.49], [-5.75, 5.45, 8.49], [-5.75, 9.51, 10.39], [-7.67, 8.15, 10.39], [-7.68, 6.79, 12.31], [-5.76, 5.44, 12.31], [-5.76, 9.5, 14.22], [-7.68, 8.15, 14.22], [-7.68, 6.79, 16.14], [-5.76, 5.43, 16.14], [-5.76, 9.5, 18.06], [-7.68, 8.15, 18.06], [-7.68, 6.79, 19.98], [-5.76, 5.43, 19.98], [-5.76, 9.5, 21.9], [-7.68, 8.15, 21.9], [-7.68, 6.79, 23.82], [-5.76, 5.43, 23.82], [-5.78, 9.48, 25.72], [-7.7, 8.12, 25.77], [-7.74, 6.8, 27.75], [-5.79, 5.52, 27.59], [-5.84, 9.49, 29.58], [-7.74, 8.1, 29.78], [-7.67, 7.65, 7.28], [-5.75, 4.58, 7.28], [-7.67, 12.22, 8.49], [-5.75, 10.88, 8.49], [-9.59, 9.51, 10.39], [-11.52, 8.15, 10.39], [-7.68, 12.22, 12.31], [-5.76, 10.87, 12.31], [-9.6, 9.5, 14.22], [-7.68, 13.58, 14.22], [-7.68, 12.22, 16.14], [-5.76, 10.86, 16.14], [-9.6, 9.5, 18.06], [-11.52, 8.15, 18.06], [-7.68, 12.22, 19.98], [-5.76, 10.86, 19.98], [-9.6, 9.5, 21.9], [-11.52, 8.15, 21.9], [-7.68, 12.22, 23.82], [-5.76, 10.86, 23.82], [-9.61, 9.47, 25.69], [-7.68, 13.54, 25.78], [-7.67, 12.18, 27.72], [-5.76, 10.8, 27.63], [-9.71, 9.43, 29.5], [-7.63, 13.34, 29.8], [-7.67, 13.09, 7.28], [-5.75, 10.01, 7.28], [-3.83, 6.79, 8.49], [-1.91, 5.45, 8.49], [-5.75, 4.08, 10.39], [-3.83, 8.15, 10.39], [-3.84, 6.79, 12.31], [-1.92, 5.44, 12.31], [-1.92, 9.5, 14.22], [-3.84, 8.15, 14.22], [-3.84, 6.79, 16.14], [-1.92, 5.43, 16.14], [-5.76, 4.07, 18.06], [-3.84, 8.15, 18.06], [-3.84, 6.79, 19.98], [-1.92, 5.43, 19.98], [-1.92, 9.5, 21.9], [-3.84, 8.15, 21.9], [-3.84, 6.79, 23.82], [-1.92, 5.43, 23.82], [-5.75, 4.1, 25.73], [-3.83, 8.18, 25.72], [-3.8, 6.77, 27.63], [-1.88, 5.43, 27.76], [-5.71, 4.32, 29.58], [-3.8, 8.52, 29.13], [-3.83, 7.65, 7.28], [-1.91, 4.58, 7.28], [0.01, 1.35, 8.49], [-13.43, 10.88, 8.49], [1.93, 4.08, 10.39], [0.01, 2.72, 10.39], [0.0, 1.36, 12.31], [-13.44, 10.87, 12.31], [1.92, 4.07, 14.22], [0.0, 2.72, 14.22], [0.0, 1.36, 16.14], [-13.44, 10.86, 16.14], [1.92, 4.07, 18.06], [0.0, 2.72, 18.06], [0.0, 1.36, 19.98], [-13.44, 10.86, 19.98], [1.92, 4.07, 21.9], [0.0, 2.72, 21.9], [0.0, 1.36, 23.82], [-13.44, 10.86, 23.82], [1.91, 4.09, 25.82], [0.0, 2.72, 25.71], [-0.01, 1.34, 27.59], [-13.42, 10.89, 27.67], [1.87, 4.03, 29.69], [-0.08, 2.75, 29.38], [0.01, 2.22, 7.28], [-13.43, 10.01, 7.28], [0.01, 6.79, 8.49], [1.93, 5.45, 8.49], [-1.91, 4.08, 10.39], [-3.83, 2.72, 10.39], [0.0, 6.79, 12.31], [1.92, 5.44, 12.31], [-1.92, 4.07, 14.22], [0.0, 8.15, 14.22], [0.0, 6.79, 16.14], [1.92, 5.43, 16.14], [-1.92, 4.07, 18.06], [-3.84, 2.72, 18.06], [0.0, 6.79, 19.98], [1.92, 5.43, 19.98], [-1.92, 4.07, 21.9], [-3.84, 2.72, 21.9], [0.0, 6.79, 23.82], [1.92, 5.43, 23.82], [-1.91, 4.1, 25.79], [-3.83, 2.74, 25.73], [0.0, 6.83, 27.65], [1.9, 5.46, 27.79], [-1.88, 4.23, 29.79], [-3.83, 2.91, 29.42], [0.01, 7.65, 7.28], [1.93, 4.58, 7.28], [-10.2, 8.38, 48.71], [-7.2, 5.54, 48.02], [-5.49, 6.85, 47.65], [-7.35, 8.22, 47.7], [-9.04, 6.86, 47.51], [-10.98, 9.41, 47.58], [-7.13, 11.08, 47.14], [-12.78, 9.35, 47.67], [-5.17, 8.78, 46.57], [-10.69, 8.42, 46.09], [-6.83, 9.45, 46.57], [-8.83, 12.55, 46.54], [-10.58, 11.07, 47.11], [-3.08, 9.49, 46.47], [-10.9, 13.61, 46.06], [-4.57, 11.22, 45.57], [-7.65, 9.23, 45.05], [-9.07, 12.03, 44.49], [-9.8, 9.76, 44.32], [-11.99, 11.7, 44.23], [-10.82, 13.58, 43.85], [-8.61, 6.16, 43.9], [-4.77, 7.63, 43.61], [-9.54, 7.6, 43.51], [-11.79, 9.18, 43.29], [-7.02, 6.37, 43.23], [-12.76, 10.63, 43.04], [-6.76, 8.61, 43.03], [-5.58, 10.47, 42.8], [-7.73, 12.35, 42.7], [-8.5, 10.13, 42.51], [-9.83, 13.09, 41.92], [-3.32, 8.52, 41.42], [-6.6, 8.77, 40.83], [-4.74, 10.23, 40.65], [-7.22, 11.64, 40.55], [-8.6, 9.93, 40.32], [-10.46, 13.06, 40.3], [-10.61, 8.92, 40.14], [-6.37, 5.41, 40.09], [-8.65, 6.86, 39.63], [-10.18, 11.49, 39.59], [-10.33, 7.35, 39.42], [-12.19, 10.49, 39.41], [-9.73, 14.2, 39.18], [-6.44, 7.47, 39.08], [-4.59, 8.93, 38.89], [-7.87, 9.18, 38.3], [-7.12, 12.75, 37.81], [-12.28, 10.28, 37.22], [-9.21, 13.5, 37.02], [-5.61, 7.24, 36.92], [-4.42, 9.1, 36.69], [-8.03, 9.79, 36.68], [-8.0, 5.9, 36.5], [-9.05, 11.21, 36.48], [-11.17, 12.86, 36.02], [-6.45, 10.06, 35.97], [-6.42, 6.17, 35.78], [-6.16, 12.28, 35.78], [-8.8, 8.69, 35.56], [-11.0, 10.57, 35.48], [-7.9, 13.74, 35.24], [-3.5, 8.52, 34.76], [-6.56, 6.79, 34.16], [-9.7, 7.12, 33.54], [-7.91, 8.55, 33.46], [-10.34, 9.85, 33.35], [-7.92, 13.54, 33.06], [-4.08, 8.62, 33.13], [-10.0, 12.59, 32.84], [-5.8, 9.01, 32.93], [-7.88, 10.77, 32.66], [-13.25, 9.71, 32.42], [-9.59, 11.0, 32.26], [-5.74, 6.03, 32.06], [-3.55, 10.12, 32.4], [-5.59, 11.05, 31.98], [-7.73, 7.3, 31.3], [-9.98, 10.65, 30.63], [-0.6, 5.66, 48.71], [-12.96, 13.69, 48.02], [-11.25, 15.0, 47.65], [2.25, 5.51, 47.7], [0.56, 4.15, 47.51], [-1.38, 6.7, 47.58], [-1.37, 2.93, 47.14], [-3.18, 6.63, 47.67], [-14.77, 11.5, 46.57], [-1.09, 5.71, 46.09], [-1.07, 1.3, 46.57], [-3.07, 4.4, 46.54], [-0.97, 8.35, 47.11], [-12.68, 12.21, 46.47], [-5.14, 5.46, 46.06], [1.19, 3.08, 45.57], [1.95, 6.52, 45.05], [-3.31, 3.88, 44.49], [-0.2, 7.04, 44.32], [-2.39, 8.99, 44.23], [-5.06, 5.43, 43.85], [0.99, 3.44, 43.9], [-14.37, 10.35, 43.61], [0.06, 4.89, 43.51], [-2.19, 6.46, 43.29], [-12.78, 14.52, 43.23], [-3.15, 7.92, 43.04], [2.84, 5.89, 43.03], [0.19, 2.32, 42.8], [-1.97, 4.2, 42.7], [-2.74, 1.98, 42.51], [-4.07, 4.95, 41.92], [-12.92, 11.24, 41.42], [-0.84, 0.62, 40.83], [1.02, 2.09, 40.65], [-1.46, 3.49, 40.55], [1.01, 7.21, 40.32], [-4.7, 4.92, 40.3], [-1.01, 6.21, 40.14], [-12.13, 13.56, 40.09], [0.95, 4.14, 39.63], [-4.41, 3.34, 39.59], [-0.73, 4.63, 39.42], [-2.59, 7.78, 39.41], [-3.97, 6.06, 39.18], [3.16, 4.75, 39.08], [-14.19, 11.65, 38.89], [1.73, 6.46, 38.3], [-1.36, 4.61, 37.81], [-2.68, 7.57, 37.22], [-3.45, 5.35, 37.02], [-11.37, 15.38, 36.92], [-14.02, 11.81, 36.69], [-2.27, 1.64, 36.68], [1.6, 3.19, 36.5], [-3.29, 3.06, 36.5], [-5.42, 4.73, 36.0], [-0.68, 1.92, 35.99], [-12.18, 14.3, 35.82], [-0.43, 4.16, 35.76], [0.81, 5.97, 35.55], [-1.41, 7.87, 35.5], [-2.17, 5.59, 35.21], [-13.08, 11.21, 34.76], [-12.37, 14.89, 34.2], [-0.14, 4.44, 33.51], [1.69, 5.74, 33.4], [-0.87, 7.26, 33.42], [-2.15, 5.5, 32.96], [-13.61, 11.26, 33.11], [-4.18, 4.48, 32.69], [0.01, 0.63, 32.82], [-2.11, 2.52, 32.86], [-3.75, 7.1, 32.35], [-3.77, 2.83, 32.33], [-11.49, 14.2, 32.23], [-13.11, 12.75, 32.38], [0.14, 2.78, 32.11], [1.87, 4.44, 31.37], [-0.19, 7.4, 30.83]], "largest_force_eV_per_A": 0.038}, "notes_on_the_results": {"warnings": ["Alone, the slab of Si has states deep in its gap, as a face that isn't fully reconstructed does. Its bare levels, the dipole and the work may therefore be far from a real surface's, and so may the line-up where the crystals hardly bond."]}, "run_times": ["structure search with the learned potential PET-MAD and D3 (316 atoms): 611 s on 16 vCPUs (Intel Xeon).", "r²SCAN+rVV10 potentials and edges of a bulk crystal in our DFT code, 2 runs (2 to 32 atoms): 5 to 24 s each on 16 vCPUs (Intel Xeon).", "HSE06 band edges of a bulk crystal in our DFT code (2 atoms): 6 s on 16 vCPUs (Intel Xeon).", "HSE06 band edges of a bulk crystal in our DFT code (32 atoms): 8 s on 60 vCPUs (AMD EPYC).", "r²SCAN+rVV10 relaxation of a slab in our DFT code (316 atoms): 1,451 s on 60 vCPUs (AMD EPYC).", "r²SCAN+rVV10 single point of a slab in our DFT code (316 atoms): 340 s on 60 vCPUs (Intel Xeon).", "r²SCAN+rVV10 relaxation of a slab in our DFT code, 2 runs (156 to 160 atoms): 290 to 566 s each on 16 vCPUs (AMD EPYC).", "r²SCAN+rVV10 single point of a slab in our DFT code, 2 runs (156 to 160 atoms): 66 to 136 s each on 16 vCPUs (AMD EPYC)."]}